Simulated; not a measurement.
{"series": "Paramagnetic pairs with F on a site of O in rutile SnO₂, at the charge +1", "what_changes": "its partner (a small v is a vacancy)", "about": "These values are gathered from the members' own records, and the series may have further members that aren't given here. A pair of members is compared in the methods that have both. The methods disagree on it if two put it in opposite orders, each by more than any stated margin, and it's otherwise too close to tell if one is within that margin. Signs are counted likewise. A percentage is null where the mean size is within the margin. Agreement between methods doesn't show that they're right.", "quantities": [{"quantity": "the principal hyperfine coupling of ¹⁷O, for the shell and along the axis where it's largest in HSE06, in MHz", "methods_and_checks": ["These are calculated by DFT in VASP, in HSE06, a dielectric-dependent PBE0, r²SCAN and PBEsol, all at HSE06's static structure, with no spin–orbit coupling. Even in the hybrids, a small isotropic part can be off by tens of per cent or more for that reason, as each record's tests on radicals show. Each cell has one k-point. For the same spin density a coupling goes as 1/S. Against measured couplings, HSE06's median error in size was 7% for nuclei other than transition-metal guests' own, which passed our check, and 39% for those, which missed it: d³ and d⁵ ions were too small, and the d⁷ and d⁸ ions of Co, Ni and Cu too large."], "members": [{"member": "Al_Sn, S = 1/2", "HSE06": -311.0, "DD-PBE0": -310.0, "r²SCAN": -297.0, "PBEsol": -157.0}, {"member": "Ga_Sn, S = 1/2", "HSE06": -317.0, "DD-PBE0": -316.0, "r²SCAN": -309.0, "PBEsol": -157.0}, {"member": "In_Sn, S = 1/2", "HSE06": -315.0, "DD-PBE0": -314.0, "r²SCAN": -277.0, "PBEsol": -140.0}, {"member": "N_O, S = 1/2", "HSE06": -7.84, "DD-PBE0": -7.83, "r²SCAN": -9.24, "PBEsol": -8.79}], "agreement": {"margin": 1.0, "all methods": {"on_each_member's_sign": {"agree": 4, "disagree": 0}, "on_each_pair's_order": {"agree": 4, "disagree": 1, "too_close_to_tell": 1}}, "DD-PBE0 against HSE06": {"on_each_member's_sign": {"agree": 4, "disagree": 0}, "on_each_pair's_order": {"agree": 6, "disagree": 0}, "mean_difference": 0.752, "mean_absolute_difference_as_percent_of_the_mean_size": 0.3, "mean_absolute_difference_in_changes_between_members_as_percent_of_their_mean_size": 0.3}, "r²SCAN against HSE06": {"on_each_member's_sign": {"agree": 4, "disagree": 0}, "on_each_pair's_order": {"agree": 5, "disagree": 1}, "mean_difference": 14.7, "mean_absolute_difference_as_percent_of_the_mean_size": 6.5, "mean_absolute_difference_in_changes_between_members_as_percent_of_their_mean_size": 13.3}, "PBEsol against HSE06": {"on_each_member's_sign": {"agree": 4, "disagree": 0}, "on_each_pair's_order": {"agree": 4, "disagree": 1, "too_close_to_tell": 1}, "mean_difference": 122.0, "mean_absolute_difference_as_percent_of_the_mean_size": 51.5, "mean_absolute_difference_in_changes_between_members_as_percent_of_their_mean_size": 57.3}}}, {"quantity": "the principal hyperfine coupling of ¹¹⁹Sn, for the shell and along the axis where it's largest in HSE06, in MHz", "methods_and_checks": ["These are calculated by DFT in VASP, in HSE06, a dielectric-dependent PBE0, r²SCAN and PBEsol, all at HSE06's static structure, with no spin–orbit coupling. Even in the hybrids, a small isotropic part can be off by tens of per cent or more for that reason, as each record's tests on radicals show. Each cell has one k-point. For the same spin density a coupling goes as 1/S. Against measured couplings, HSE06's median error in size was 7% for nuclei other than transition-metal guests' own, which passed our check, and 39% for those, which missed it: d³ and d⁵ ions were too small, and the d⁷ and d⁸ ions of Co, Ni and Cu too large."], "members": [{"member": "Al_Sn, S = 1/2", "HSE06": 101.0, "DD-PBE0": 101.0, "r²SCAN": 115.0, "PBEsol": 141.0}, {"member": "Ga_Sn, S = 1/2", "HSE06": 121.0, "DD-PBE0": 121.0, "r²SCAN": 132.0, "PBEsol": 151.0}, {"member": "In_Sn, S = 1/2", "HSE06": 118.0, "DD-PBE0": 118.0, "r²SCAN": 133.0, "PBEsol": 137.0}, {"member": "N_O, S = 1/2", "HSE06": 450.0, "DD-PBE0": 445.0, "r²SCAN": 477.0, "PBEsol": 438.0}], "agreement": {"margin": 1.0, "all methods": {"on_each_member's_sign": {"agree": 4, "disagree": 0}, "on_each_pair's_order": {"agree": 4, "disagree": 1, "too_close_to_tell": 1}}, "DD-PBE0 against HSE06": {"on_each_member's_sign": {"agree": 4, "disagree": 0}, "on_each_pair's_order": {"agree": 6, "disagree": 0}, "mean_difference": -1.25, "mean_absolute_difference_as_percent_of_the_mean_size": 0.6, "mean_absolute_difference_in_changes_between_members_as_percent_of_their_mean_size": 1.4}, "r²SCAN against HSE06": {"on_each_member's_sign": {"agree": 4, "disagree": 0}, "on_each_pair's_order": {"agree": 5, "disagree": 0, "too_close_to_tell": 1}, "mean_difference": 16.8, "mean_absolute_difference_as_percent_of_the_mean_size": 8.5, "mean_absolute_difference_in_changes_between_members_as_percent_of_their_mean_size": 4.7}, "PBEsol against HSE06": {"on_each_member's_sign": {"agree": 4, "disagree": 0}, "on_each_pair's_order": {"agree": 5, "disagree": 1}, "mean_difference": 19.2, "mean_absolute_difference_as_percent_of_the_mean_size": 12.8, "mean_absolute_difference_in_changes_between_members_as_percent_of_their_mean_size": 15.9}}}]}